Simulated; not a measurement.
{"formula": "Cs8P2S", "space_group": "Immm", "property": "band gap", "method": {"name": "HSE06, without phonons or spin–orbit coupling, but for the values that name the coupling", "program": "dft", "known_error": "In our tests on 150 semiconductors to which it gave 1 to 4 eV, HSE06 missed the measured gap by 0.3 eV on average, and was up to about 1 eV too narrow in ionic ones."}, "notes": ["HSE06's band edges were sought on its k-mesh, at points where the ground state's bands lie at or near their edges, and where its own levels pointed to a narrower gap. So a place that symmetry doesn't fix is usually taken from those bands, and is only rough.", "Coordinates of k are in the reciprocal axes of the conventional cell."], "values": {"band_gap_eV": 1.14, "gap_type": "indirect", "valence_top_at": "near k = (0.43, 0, 1)", "conduction_bottom_at": "Γ", "least_direct_gap_eV": 1.42, "least_direct_gap_at": "Γ", "band_gap_with_spin_orbit_eV": 1.14}, "structure": {"cell": {"a": 5.931, "b": 8.392, "c": 17.95}, "sites": [["Cs", "4g", 0, 0.2655, 0], ["Cs", "4i", 0, 0, 0.1845], ["Cs", "8l", 0, 0.2353, 0.3539], ["P", "4j", 0.5, 0, 0.3187], ["S", "2b", 0, 0.5, 0.5]], "relaxed_in": "r²SCAN+rVV10", "starting_structure": "a guess, made by putting other elements into a known structure and scaling its cell"}, "ground_state": {"method": "r²SCAN+rVV10", "program": "dft", "energy_above_hull_meV_per_atom": 11, "band_gap_eV": 0.7, "magnetic_order": "none"}, "notes_on_the_results": {"notes": ["Spin–orbit coupling doesn't change the gap in r²SCAN on this structure, and so is taken not to change HSE06's."]}, "run_times": {"this_property": ["HSE06 single point with band energies (11 atoms, 48 k-points, bands at 4 k-points): 23 s on 32 vCPUs (Intel Xeon).", "r²SCAN single point, 2 runs (11 atoms): 8 s (24 k-points) and 18 s (120 k-points) on 4 vCPUs (Intel Xeon).", "r²SCAN single point with band energies (11 atoms, 48 k-points, bands at 79 k-points): 11 s on 16 vCPUs (Intel Xeon).", "r²SCAN single point with band energies, 2 runs (11 atoms, 48 k-points): 12 s (bands at 10 k-points) and 16 s (bands at 14 k-points) on 4 vCPUs (Intel Xeon).", "r²SCAN+SOC single point with band energies (11 atoms, 48 k-points, with a search for the band edges over many further k-points): 21 s on 16 vCPUs (Intel Xeon).", "Together these used 24 vCPU-minutes.", "Of these, the runs added for a study of the band edges with spin–orbit coupling (methods run: r²SCAN, r²SCAN+SOC) used 12 vCPU-minutes.", "A calculation may also rest on runs that weren't added for it."]}}